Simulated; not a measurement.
{"material": "R3c LiTaO₃(11-20) on F-43m AlSb(110)", "family": "junctions of semiconductors and insulators", "design": {"substrate": "AlSb", "film": "LiTaO3", "fit": 1}, "method": "One abrupt interface between two stoichiometric slabs in vacuum, at 0 K, with the film strained to the substrate. Indices are on the axes of each space group's standard setting. Each crystal was relaxed beforehand in r²SCAN+rVV10 in VASP. The learned potential PET-MAD ranked its faces and endings, and with D3 chose the arrangement, and but for magnetic metals and some other magnets set the film's thinning and inner displacements and each slab's far face, which DFT holds as they are. r²SCAN+rVV10 in our DFT code (PAW, 480 eV, dipole correction) relaxed up to 6 Å on each side of the interface, and the same atoms of each slab alone, for up to three pairs of endings. The values are those of the pair with the highest work of separation less the cost of its two cuts, which is the potential's less what the bare slabs gain in DFT. Band edges are those of the unstrained bulk crystals in HSE06, plus any spin–orbit shift from r²SCAN in VASP, lined up by the atoms' potentials in each slab's middle, and followed to the interface along any field there.", "check_against_measurements": {"summary": "The valence offsets were compared with published measurements on 103 pairs, whatever face was measured, and the conduction offsets on 40, many of them derived from measured gaps. They were 0.91 and 0.93 eV off (root mean square). Half of the valence offsets were within 0.38 eV, but 19 missed by over 1 eV, and the worst by 3.9 eV. Sorted afterwards, those with a face that is said to be made neutral by a partly filled plane, or with a warning of a field, did no better than predicting no change, and those with a gap of over 6 eV were about 1.2 eV off. The work and the dipole are unchecked. About a fifth of the library was added after this comparison: most of its magnets, ordered alloys and semimetals, every crystal of over 24 atoms, and those with Pr, Nd or a noble gas.", "properties": {"valence offset": {"bar": "missed, with a mean error in a change of 0.92 eV, against a bar of 0.35 and 1.76 for predicting no change", "least_change_taken_as_resolved": "0.95 eV"}, "conduction offset": {"bar": "missed, with a mean error in a change of 0.70 eV, against a bar of 0.35 and 1.42 for predicting no change", "least_change_taken_as_resolved": "0.95 eV"}}}, "known_limit": "Our DFT code often warns that a k-mesh, which is shifted off Γ, lacks the crystal's symmetry. For 107 bulk crystals with that warning, the HSE06 gaps were within 0.1 eV of VASP's. Its effect on the slabs is untested.", "warnings": ["Nothing tests how far the two crystals would react in time, or whether this interface could be grown. Other faces, endings or oxygen contents can give very different values."], "caution": "Some of these results are doubtful; see the notes after them.", "substrate": {"formula": "AlSb", "space_group": "F-43m", "lattice_lengths_A": [6.165, 6.165, 6.165], "face": "(110)", "cells_in_the_ending": 1, "outer_planes_before_relaxing": "AlSb, AlSb at 2.2 Å", "on_the_relaxed_bare_face": "each element's outermost atom lies at a depth of 0.0 Å for Sb and 0.8 Å for Al", "hse06_gap_eV": 1.55, "r2scan_rvv10_gap_without_spin_orbit_coupling_eV": 1.45, "spin_orbit_coupling_included": true, "bare_ionisation_energy_eV": 5.07, "bare_electron_affinity_eV": 3.51}, "film": {"formula": "LiTaO3", "space_group": "R3c", "lattice_lengths_A": [5.113, 5.113, 13.757], "face": "(11-20)", "cells_in_the_ending": 1, "outer_planes_before_relaxing": "O₂, O at 0.3 Å, Li₂Ta₂ at 1.0 Å, O₂ at 1.8 Å", "on_the_relaxed_bare_face": "each element's outermost atom lies at a depth of 0.0 Å for O, 0.5 Å for Li and 0.9 Å for Ta", "note": "The lattice lengths are the unstrained crystal's, and the bare levels the strained film's.", "hse06_gap_eV": 5.24, "r2scan_rvv10_gap_without_spin_orbit_coupling_eV": 4.32, "spin_orbit_coupling_included": true, "bare_ionisation_energy_eV": 8.27, "bare_electron_affinity_eV": 3.03}, "fit": "2 cells of LiTaO₃(11-20) on 3 of AlSb(110), with [2-201] along [1-1-2], in 80.6 Å² and 226 atoms; the film is strained by +4.4% and −4.9% in the plane and +1.0% along its normal", "values": {"valence_offset_eV": -4.54, "conduction_offset_eV": -0.85, "work_of_separation_J_per_m2": 1.19, "shortest_distance_across_A": 1.8, "interface_dipole_eV": -1.34, "alignment": "staggered (type II), with the lower conduction edge in LiTaO₃ and the higher valence edge in AlSb"}, "standard_errors": {}, "definitions": {"valence_offset_eV": "The film's valence edge less the substrate's.", "conduction_offset_eV": "The film's conduction edge less the substrate's.", "work_of_separation_J_per_m2": "The energy to part the interface into two relaxed slabs, with the film still strained.", "shortest_distance_across_A": "The shortest distance between an atom of the substrate and one of the film.", "interface_dipole_eV": "How far joining raises the film's levels against the substrate's, from where a common vacuum level puts them."}, "search": ["the learned potential PET-MAD, with D3's dispersion, relaxed 64 placings of 2 pairs of endings, and has a work of separation of 1.23 J/m² for this one", "AlSb ends, before relaxing and in one cell of its face, in AlSb, AlSb at 2.2 Å", "LiTaO₃ ends, before relaxing and in one cell of its face, in O₂, O at 0.3 Å, Li₂Ta₂ at 1.0 Å, O₂ at 1.8 Å"], "other_endings": ["in the same DFT with LiTaO₃ ending in O, O at 0.7 Å, O at 1.0 Å, Li₂Ta₂ at 1.6 Å (the cut goes through a plane of O₃, and leaves it partly filled, with O), which ranks 0.08 J/m² behind: valence offset −3.85 eV, conduction offset −0.16 eV, dipole −0.32 eV and work of separation 1.05 J/m², with a bare ionisation energy of 8.59 eV for LiTaO₃ and O–Al nearest across (its joined cell's furthest atom, of O, moved 2.32 Å; less sure, for a rearranged joined cell)"], "bonding": "shortest distance across 1.80 Å (O–Al, the film's atom first); contacts within 1.17 times their covalent radii and 0.7 Å of both atoms' shortest: O–Al 3.7 per nm² at 1.80–1.81 Å, Li–Sb 1.2 per nm² at 2.71 Å, Ta–Sb 2.5 per nm² at 2.90–2.99 Å", "structure": {"cell_A": [[4.359, 6.165, 0.0], [-8.719, 6.165, 0.0], [0.0, 0.0, 57.6]], "symbols": "Al Sb Al Sb Al Sb Al Sb Al Sb Al Sb Al Sb Al Sb Al Sb Al Sb Al Sb Al Sb Al Sb Al Sb Al Sb Al Sb Al Sb Al Sb Al Sb Al Sb Al Sb Al Sb Al Sb Al Sb Al Sb Al Sb Al Sb Al Sb Al Sb Al Sb Al Sb Al Sb Al Sb O O O Li Li Ta Ta O O O O O O Li Li Ta Ta O O O O O O Li Li Ta Ta O O O O O O Li Li Ta Ta O O O O O O Li Li Ta Ta O O O O O O Li Li Ta Ta O O O O O O Li Li Ta Ta O O O O O O Li Li Ta Ta O O O O O O Li Li Ta Ta O O O O O O Li Li Ta Ta O O O O O O Li Li Ta Ta O O O O O O Li Li Ta Ta O O O O O O Li Li Ta Ta O O O O O O Li Li Ta Ta O O O O O O Li Li Ta Ta O O O O O O Li Li Ta Ta O O O", "substrate_atoms": 66, "positions_from_the_learned_potential_A": [[-4.37, 6.65, 7.68], [-2.18, 7.9, 6.87], [-2.18, 9.22, 9.2], [-4.36, 10.77, 9.34], [-4.36, 6.19, 11.5], [-2.18, 7.74, 11.45], [-2.18, 9.25, 13.66], [-4.36, 10.79, 13.66], [-4.36, 6.17, 15.84], [-2.18, 7.71, 15.84], [-2.18, 9.25, 18.02], [-4.36, 10.79, 18.02], [-4.36, 6.17, 20.2], [-2.18, 7.71, 20.2], [-2.18, 9.25, 22.38], [-4.36, 10.79, 22.38], [-4.39, 6.17, 24.53], [-2.21, 7.7, 24.56], [-2.26, 9.14, 26.85], [-4.34, 10.84, 26.88], [-4.48, 5.92, 28.71], [-2.25, 7.48, 28.93], [-0.01, 0.49, 7.68], [-6.54, 7.9, 6.87], [-6.54, 9.22, 9.2], [0.0, 4.61, 9.34], [-0.0, 0.02, 11.5], [-6.54, 7.74, 11.45], [-6.54, 9.25, 13.66], [0.0, 4.62, 13.66], [0.0, 0.0, 15.84], [-6.54, 7.71, 15.84], [-6.54, 9.25, 18.02], [0.0, 4.62, 18.02], [-8.72, 6.17, 20.2], [-6.54, 7.71, 20.2], [2.18, 3.08, 22.38], [0.0, 4.62, 22.38], [-4.34, 12.29, 24.63], [-6.55, 7.71, 24.5], [-6.48, 9.28, 26.65], [0.05, 4.63, 26.73], [0.0, 0.4, 28.88], [-6.38, 7.73, 28.68], [-0.01, 6.65, 7.68], [-2.18, 1.73, 6.87], [-2.18, 3.06, 9.2], [-4.36, 4.61, 9.34], [-0.0, 6.19, 11.5], [-2.18, 1.57, 11.45], [-2.18, 3.08, 13.66], [-4.36, 4.62, 13.66], [0.0, 6.17, 15.84], [-2.18, 1.54, 15.84], [-2.18, 3.08, 18.02], [-4.36, 4.62, 18.02], [0.0, 6.17, 20.2], [-2.18, 1.54, 20.2], [-2.18, 3.08, 22.38], [-4.36, 4.62, 22.38], [-0.0, 6.19, 24.58], [-2.14, 1.53, 24.56], [-2.16, 3.12, 26.73], [-4.41, 4.47, 26.53], [0.06, 6.25, 28.88], [-2.28, 1.81, 28.99], [2.22, 4.76, 50.68], [-1.51, 2.44, 50.73], [-2.25, 5.08, 50.48], [0.23, 3.0, 50.12], [2.07, 6.54, 49.95], [-2.81, 3.28, 49.79], [-1.18, 6.59, 49.85], [0.42, 7.82, 49.82], [0.1, 5.07, 48.9], [0.2, 1.49, 48.79], [-2.03, 3.14, 48.12], [2.5, 3.68, 48.12], [2.33, 6.37, 47.89], [-4.8, 10.98, 47.0], [-6.83, 8.03, 47.18], [1.04, 4.87, 47.29], [-0.97, 1.66, 47.26], [0.25, 3.24, 46.65], [0.16, 0.4, 46.27], [0.23, 6.21, 46.2], [2.4, 4.61, 45.66], [-1.95, 2.02, 45.58], [-1.97, 4.79, 45.27], [-0.31, 3.27, 44.62], [1.86, 6.36, 44.64], [-3.23, 3.26, 44.62], [-1.05, 6.35, 44.64], [0.21, 7.87, 43.99], [0.23, 5.04, 43.71], [0.26, 1.54, 43.6], [-1.93, 3.09, 43.07], [2.41, 3.5, 42.96], [2.39, 6.33, 42.68], [-4.67, 10.97, 42.03], [-6.86, 7.9, 42.06], [1.13, 4.8, 42.04], [-1.05, 1.72, 42.05], [0.21, 3.25, 41.41], [0.23, 0.42, 41.13], [0.26, 6.17, 41.02], [2.43, 4.63, 40.49], [-1.95, 1.96, 40.38], [-1.97, 4.79, 40.1], [-0.31, 3.27, 39.45], [1.86, 6.36, 39.48], [-3.23, 3.26, 39.46], [-1.05, 6.35, 39.47], [0.21, 7.87, 38.83], [0.23, 5.04, 38.55], [0.26, 1.54, 38.44], [-1.93, 3.09, 37.91], [2.41, 3.5, 37.8], [2.39, 6.33, 37.52], [-4.67, 10.97, 36.87], [-6.86, 7.9, 36.9], [1.13, 4.8, 36.88], [-1.05, 1.72, 36.89], [0.21, 3.25, 36.25], [0.23, 0.44, 35.95], [0.25, 6.16, 35.82], [2.4, 4.63, 35.29], [-1.93, 2.02, 35.18], [-2.02, 4.8, 34.89], [-0.29, 3.18, 34.38], [1.94, 6.4, 34.33], [-3.17, 3.23, 34.24], [-1.09, 6.38, 34.31], [0.25, 7.82, 33.68], [0.09, 4.88, 33.38], [0.03, 1.45, 33.35], [-2.06, 3.03, 32.55], [-6.27, 9.6, 32.6], [2.25, 6.22, 32.23], [-4.49, 11.11, 31.78], [-6.36, 7.93, 31.49], [1.12, 4.7, 31.9], [-0.89, 1.68, 31.67], [0.38, 2.98, 31.17], [-0.02, 0.26, 30.66], [0.15, 5.54, 30.51], [-2.14, 7.84, 50.68], [-5.87, 5.53, 50.73], [-6.61, 8.17, 50.48], [-4.13, 6.08, 50.12], [-2.29, 9.62, 49.95], [-7.17, 6.36, 49.79], [-5.54, 9.67, 49.85], [-3.94, 10.9, 49.82], [-4.26, 8.16, 48.9], [-4.16, 4.58, 48.79], [-6.39, 6.23, 48.12], [-1.86, 6.77, 48.12], [-2.03, 9.45, 47.89], [-0.44, 7.9, 47.0], [-2.47, 4.95, 47.18], [-3.32, 7.96, 47.29], [-5.33, 4.75, 47.26], [-4.11, 6.32, 46.65], [-4.2, 3.48, 46.27], [-4.13, 9.29, 46.2], [-1.96, 7.69, 45.66], [-6.31, 5.1, 45.58], [-6.33, 7.87, 45.27], [-4.67, 6.35, 44.62], [-2.5, 9.44, 44.64], [-7.58, 6.35, 44.62], [-5.41, 9.43, 44.64], [-4.15, 10.95, 43.99], [-4.13, 8.12, 43.71], [-4.1, 4.63, 43.6], [-6.28, 6.17, 43.07], [-1.95, 6.58, 42.96], [-1.97, 9.41, 42.68], [-0.31, 7.89, 42.03], [-2.5, 4.81, 42.06], [-3.23, 7.89, 42.04], [-5.41, 4.8, 42.05], [-4.15, 6.33, 41.41], [-4.13, 3.5, 41.13], [-4.1, 9.25, 41.02], [-1.93, 7.71, 40.49], [-6.31, 5.04, 40.38], [-6.33, 7.87, 40.1], [-4.67, 6.35, 39.45], [-2.5, 9.44, 39.48], [-7.58, 6.35, 39.46], [-5.41, 9.43, 39.47], [-4.15, 10.95, 38.83], [-4.13, 8.12, 38.55], [-4.1, 4.63, 38.44], [-6.28, 6.17, 37.91], [-1.95, 6.58, 37.8], [-1.97, 9.41, 37.52], [-0.31, 7.89, 36.87], [-2.5, 4.81, 36.9], [-3.23, 7.89, 36.88], [-5.41, 4.8, 36.89], [-4.15, 6.33, 36.25], [-4.18, 3.52, 35.85], [-4.17, 9.27, 35.93], [-1.95, 7.73, 35.3], [-6.31, 5.03, 35.17], [-6.27, 7.8, 34.8], [-4.46, 6.53, 34.31], [-2.43, 9.41, 34.31], [-7.56, 6.32, 34.31], [-5.34, 9.44, 34.31], [-4.21, 10.98, 33.71], [-3.9, 8.35, 33.47], [-4.03, 4.71, 33.16], [-6.64, 6.09, 32.49], [-1.86, 6.64, 32.58], [-1.64, 9.37, 32.1], [-0.37, 7.77, 31.84], [-2.09, 4.88, 31.82], [-3.24, 8.23, 31.61], [-5.29, 4.99, 31.77], [-4.44, 6.77, 31.43], [-4.81, 4.7, 29.99], [-4.17, 9.56, 30.9]], "relaxed_positions_A": [[-4.37, 6.65, 7.68], [-2.18, 7.9, 6.87], [-2.18, 9.22, 9.2], [-4.36, 10.77, 9.34], [-4.36, 6.19, 11.5], [-2.18, 7.74, 11.45], [-2.18, 9.25, 13.66], [-4.36, 10.79, 13.66], [-4.36, 6.17, 15.84], [-2.18, 7.71, 15.84], [-2.18, 9.25, 18.02], [-4.36, 10.79, 18.02], [-4.36, 6.17, 20.2], [-2.18, 7.71, 20.2], [-2.18, 9.25, 22.38], [-4.36, 10.79, 22.38], [-4.4, 6.18, 24.5], [-2.22, 7.7, 24.58], [-2.28, 9.2, 26.81], [-4.36, 10.87, 26.86], [-4.53, 5.98, 28.69], [-2.27, 7.49, 28.93], [-0.01, 0.49, 7.68], [-6.54, 7.9, 6.87], [-6.54, 9.22, 9.2], [0.0, 4.61, 9.34], [-0.0, 0.02, 11.5], [-6.54, 7.74, 11.45], [-6.54, 9.25, 13.66], [0.0, 4.62, 13.66], [0.0, 0.0, 15.84], [-6.54, 7.71, 15.84], [-6.54, 9.25, 18.02], [0.0, 4.62, 18.02], [-8.72, 6.17, 20.2], [-6.54, 7.71, 20.2], [2.18, 3.08, 22.38], [0.0, 4.62, 22.38], [-4.34, 12.31, 24.59], [-6.55, 7.73, 24.52], [-6.48, 9.28, 26.65], [0.05, 4.63, 26.75], [0.0, 0.44, 28.81], [-6.41, 7.85, 28.8], [-0.01, 6.65, 7.68], [-2.18, 1.73, 6.87], [-2.18, 3.06, 9.2], [-4.36, 4.61, 9.34], [-0.0, 6.19, 11.5], [-2.18, 1.57, 11.45], [-2.18, 3.08, 13.66], [-4.36, 4.62, 13.66], [0.0, 6.17, 15.84], [-2.18, 1.54, 15.84], [-2.18, 3.08, 18.02], [-4.36, 4.62, 18.02], [0.0, 6.17, 20.2], [-2.18, 1.54, 20.2], [-2.18, 3.08, 22.38], [-4.36, 4.62, 22.38], [-0.01, 6.19, 24.57], [-2.15, 1.53, 24.57], [-2.18, 3.16, 26.69], [-4.43, 4.51, 26.55], [0.04, 6.22, 28.88], [-2.33, 1.84, 28.99], [2.2, 4.72, 50.66], [-1.53, 2.4, 50.7], [-2.26, 5.04, 50.46], [0.22, 2.96, 50.1], [2.06, 6.5, 49.93], [-2.82, 3.24, 49.77], [-1.19, 6.55, 49.82], [0.41, 7.78, 49.79], [0.09, 5.03, 48.87], [0.18, 1.45, 48.77], [-2.04, 3.1, 48.09], [2.49, 3.64, 48.1], [2.32, 6.32, 47.87], [-4.82, 10.94, 46.98], [-6.84, 7.99, 47.16], [1.02, 4.83, 47.27], [-0.98, 1.62, 47.23], [0.24, 3.19, 46.63], [0.15, 0.35, 46.25], [0.22, 6.17, 46.18], [2.39, 4.56, 45.64], [-1.96, 1.97, 45.55], [-1.99, 4.75, 45.24], [-0.33, 3.23, 44.59], [1.85, 6.31, 44.62], [-3.24, 3.22, 44.6], [-1.06, 6.3, 44.61], [0.2, 7.83, 43.97], [0.22, 5.0, 43.69], [0.25, 1.5, 43.58], [-1.94, 3.04, 43.05], [2.4, 3.46, 42.94], [2.37, 6.29, 42.66], [-4.68, 10.93, 42.01], [-6.87, 7.85, 42.04], [1.12, 4.76, 42.02], [-1.06, 1.68, 42.03], [0.2, 3.2, 41.39], [0.22, 0.38, 41.11], [0.25, 6.13, 40.99], [2.42, 4.58, 40.47], [-1.96, 1.92, 40.36], [-1.99, 4.75, 40.08], [-0.33, 3.23, 39.43], [1.85, 6.31, 39.45], [-3.24, 3.22, 39.44], [-1.06, 6.3, 39.45], [0.2, 7.83, 38.8], [0.22, 5.0, 38.52], [0.25, 1.5, 38.41], [-1.94, 3.04, 37.89], [2.4, 3.46, 37.78], [2.37, 6.29, 37.5], [-4.68, 10.93, 36.85], [-6.87, 7.85, 36.87], [1.12, 4.76, 36.85], [-1.06, 1.68, 36.87], [0.2, 3.2, 36.22], [0.24, 0.44, 35.95], [0.23, 6.11, 35.82], [2.4, 4.57, 35.31], [-1.96, 1.98, 35.19], [-2.0, 4.75, 34.89], [-0.32, 3.18, 34.34], [1.96, 6.35, 34.3], [-3.18, 3.22, 34.19], [-1.09, 6.33, 34.26], [0.22, 7.79, 33.67], [0.14, 4.89, 33.37], [0.01, 1.45, 33.35], [-2.1, 3.05, 32.56], [-6.3, 9.53, 32.6], [2.23, 6.22, 32.22], [-4.2, 11.18, 31.76], [-6.31, 7.87, 31.51], [1.16, 4.67, 31.86], [-0.93, 1.64, 31.63], [0.26, 3.02, 31.17], [-0.05, 0.3, 30.62], [0.09, 5.55, 30.55], [-2.16, 7.8, 50.66], [-5.88, 5.48, 50.7], [-6.62, 8.12, 50.46], [-4.14, 6.04, 50.1], [-2.3, 9.58, 49.93], [-7.18, 6.32, 49.77], [-5.55, 9.63, 49.82], [-3.95, 10.86, 49.79], [-4.27, 8.11, 48.87], [-4.18, 4.53, 48.77], [-6.4, 6.18, 48.09], [-1.87, 6.72, 48.1], [-2.04, 9.41, 47.87], [-0.46, 7.85, 46.98], [-2.48, 4.9, 47.16], [-3.33, 7.91, 47.27], [-5.34, 4.7, 47.23], [-4.12, 6.28, 46.63], [-4.21, 3.44, 46.25], [-4.14, 9.25, 46.18], [-1.97, 7.65, 45.64], [-6.32, 5.06, 45.55], [-6.35, 7.83, 45.24], [-4.68, 6.31, 44.59], [-2.51, 9.39, 44.62], [-7.6, 6.3, 44.6], [-5.42, 9.39, 44.61], [-4.16, 10.91, 43.97], [-4.14, 8.08, 43.69], [-4.11, 4.58, 43.58], [-6.3, 6.13, 43.05], [-1.96, 6.54, 42.94], [-1.99, 9.37, 42.66], [-0.33, 7.85, 42.01], [-2.51, 4.77, 42.04], [-3.24, 7.84, 42.02], [-5.42, 4.76, 42.03], [-4.16, 6.29, 41.39], [-4.14, 3.46, 41.11], [-4.11, 9.21, 40.99], [-1.94, 7.67, 40.47], [-6.32, 5.0, 40.36], [-6.35, 7.83, 40.08], [-4.68, 6.31, 39.43], [-2.51, 9.39, 39.45], [-7.6, 6.3, 39.44], [-5.42, 9.39, 39.45], [-4.16, 10.91, 38.8], [-4.14, 8.08, 38.52], [-4.11, 4.58, 38.41], [-6.3, 6.13, 37.89], [-1.96, 6.54, 37.78], [-1.99, 9.37, 37.5], [-0.33, 7.85, 36.85], [-2.51, 4.77, 36.87], [-3.24, 7.84, 36.85], [-5.42, 4.76, 36.87], [-4.16, 6.29, 36.22], [-4.18, 3.5, 35.86], [-4.21, 9.21, 35.95], [-1.96, 7.67, 35.3], [-6.39, 4.99, 35.2], [-6.23, 7.73, 34.72], [-4.37, 6.55, 34.25], [-2.27, 9.36, 34.25], [-7.58, 6.32, 34.28], [-5.31, 9.42, 34.28], [-4.3, 11.02, 33.71], [-3.82, 8.42, 33.5], [-4.13, 4.71, 33.27], [-6.74, 5.97, 32.43], [-1.88, 6.58, 32.56], [-1.6, 9.34, 32.08], [-0.33, 7.7, 31.75], [-1.78, 4.88, 31.46], [-3.22, 8.24, 31.57], [-5.26, 4.98, 31.77], [-4.52, 6.83, 31.56], [-4.69, 4.76, 30.02], [-4.11, 9.59, 30.88]], "largest_force_eV_per_A": 0.061}, "notes_on_the_results": {"warnings": ["In the slab of LiTaO₃, the elements' potentials have shifted from the bulk's by amounts that differ by 0.31 eV, and their mean places its edges.", "The joined cell has rearranged, moving an atom of O in LiTaO₃ by 1.6 Å, and another search could end elsewhere.", "The crystals have begun to react or mix, and the values include that. These atoms have lost at least half of their shortest bonds to their own crystal, and are bonded to the other: 1 O of LiTaO₃ (from Li to Al)."]}, "run_times": ["structure search with the learned potential PET-MAD and D3 (226 atoms): 1,106 s on 16 vCPUs (AMD EPYC).", "r²SCAN+rVV10 potentials and edges of a bulk crystal in our DFT code, 2 runs (2 to 10 atoms): 8 to 17 s each on 16 vCPUs (AMD EPYC, Intel Xeon).", "HSE06 band edges of a bulk crystal in our DFT code, 2 runs (2 to 10 atoms): 10 to 15 s each on 16 vCPUs (AMD EPYC).", "r²SCAN+rVV10 relaxation of a slab in our DFT code, 5 runs (66 to 226 atoms): 41 to 2,595 s each on 16 vCPUs (AMD EPYC).", "r²SCAN+rVV10 single point of a slab in our DFT code, 5 runs (66 to 226 atoms): 91 to 257 s each on 16 vCPUs (AMD EPYC, Intel Xeon)."]}